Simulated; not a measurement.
{"formula": "ZrTa(PO4)3", "space_group": "R3c", "property": "effective masses", "method": {"name": "r²SCAN without spin–orbit coupling or phonons, as the bare bands' conductivity masses, averaged over each edge's carriers at 300 K", "program": "The DFT code and BoltzTraP2 26.3.1"}, "notes": ["A carrier's mass is the harmonic mean over directions.", "The distance to the next band is the least at one k-point, among the states within 0.1 eV of the edge.", "Spin–orbit coupling on its heavy atoms can change the masses markedly.", "Coordinates of k are in the reciprocal axes of the conventional cell.", "The remaining notes are on the crystal's structure and ground state.", "In a wide-gap oxide of Ti, V, Nb, Ta, Mo or W, the gap in r²SCAN is typically 0 to 15% below the measured edge of absorption, by our tests.", "With spin–orbit coupling a gap in r²SCAN is usually too narrow, so it needn't be nearer the real one than the gap without."], "caution": "Some of these results are doubtful; see the notes after them.", "values": {"electron_mass_mₑ": 3.8, "electron_masses_by_direction_mₑ": {"in the ab plane": 4.0, "along c": 3.3}, "electron_density_of_states_mass_mₑ": 7.8, "effective_density_of_conduction_states_at_300_K_per_cm3": 5.5e+20, "conduction_bottom_at": "zone-boundary point k = (0, 0.5, 1)", "distance_to_the_next_conduction_band_eV": 0.0, "hole_mass_mₑ": 5.9, "hole_masses_by_direction_mₑ": {"in the ab plane": 6.2, "along c": 5.4}, "hole_density_of_states_mass_mₑ": 14, "effective_density_of_valence_states_at_300_K_per_cm3": 1.3e+21, "valence_top_at": "zone-boundary point k = (0, 0.5, 1)", "distance_to_the_next_valence_band_eV": 0.0}, "structure": {"cell": {"a": 8.803, "c": 22.515}, "sites": [["Zr", "6a", 0, 0, -0.0003], ["Ta", "6a", 0, 0, 0.2171], ["P", "18b", 0.0585, 0.3797, 0.2767], ["O", "18b", 0.0198, 0.1953, 0.5556], ["O", "18b", 0.047, 0.1998, 0.2671], ["O", "18b", 0.1411, 0.458, 0.6201], ["O", "18b", 0.1759, 0.466, 0.3317]], "relaxed_in": "r²SCAN", "starting_structure": "a guess, made by putting other elements into another crystal's structure, and relaxing or resizing it with learned potentials"}, "ground_state": {"method": "r²SCAN", "program": "dft", "energy_above_hull_meV_per_atom": 0, "magnetic_order": "none"}, "notes_on_the_results": {"notes": ["With spin–orbit coupling the conduction bottom is at Γ, so the electrons' masses may differ from these.", "With spin–orbit coupling the valence top is at Γ, so the holes' masses may differ from these."], "on_the_method": {"known_error": "We have no test on bands as narrow as its electrons' and holes', whose masses depend strongly on the functional, and whose real carriers often hop as small polarons."}}, "run_times": {"this_property": ["r²SCAN single point with band energies, 5 runs (34 atoms, 25 k-points): from 17 s (bands at 19 k-points) to 2.3 min (bands at 320 k-points) on 16 vCPUs (AMD EPYC), summing to 7.6 min.", "r²SCAN single point with band energies (34 atoms, 25 k-points, bands at 1 k-point): 21 s on 4 vCPUs (AMD EPYC).", "BoltzTraP2, band interpolation and Boltzmann transport (34 atoms, 14 bands, 344 irreducible k-points): 5 s on 4 vCPUs (AMD EPYC).", "Together these used 2.1 vCPU-hours."]}}